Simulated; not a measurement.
{"series": "Local modes of C_O–C_O in monoclinic HfO₂, by charge", "what_changes": "the charge", "about": "These values are gathered from the members' own records, and the series may have further members that aren't given here. A pair of members is compared in the methods that have both. The methods disagree on it if two put it in opposite orders, each by more than any stated margin, and it's otherwise too close to tell if one is within that margin. Signs are counted likewise. A percentage is null where the mean size is within the margin. Agreement between methods doesn't show that they're right.", "quantities": [{"quantity": "the harmonic wavenumber of the highest local vibrational mode of the defect's light atoms and their neighbours, in cm⁻¹", "methods_and_checks": ["Plane-wave PAW DFT in VASP, by finite displacements, in cells of 64 to 224 sites. Each method relaxes the defect itself, on one fixed lattice. A mode counts as local only outside the host's phonon bands, so a defect with none may still vibrate faster than one whose mode lies in a gap between them. Another method's value is for the mode that is highest in r²SCAN, though it may not be that method's own highest. It's r²SCAN's value times their ratio, which may be from a smaller cell or fewer k-points. A small v is a vacancy. For modes of heavier atoms, r²SCAN passed a check against 45 measured lines in semiconductors, with none in an oxide. It found no mode for one. Its harmonic values of the rest were 2.0% off on average and 9% at worst, and its changes between defects in one host were 8% off, with the right sign in 269 of the 270 that were over 3%. HSE06 was about 2% off, and PBEsol and RPBE 3 to 4% too low."], "members": [{"member": "-2", "note": "In r²SCAN it lies 18% above the host's phonon bands. The light atom with the largest share is C (59%), which is nearest to C at 1.55 Å and Hf at 2.11 Å.", "r²SCAN": 965.0, "HSE06": 999.0, "PBEsol": 984.0, "RPBE": 966.0}, {"member": "-1", "note": "In r²SCAN it lies 31% above the host's phonon bands. The light atom with the largest share is C (54%), which is nearest to C at 1.48 Å and Hf at 2.15 Å.", "r²SCAN": 1074.0, "HSE06": 1110.0, "PBEsol": 1097.0, "RPBE": 1082.0}, {"member": "0", "note": "In r²SCAN it lies 62% above the host's phonon bands. The light atom with the largest share is C (52%), which is nearest to C at 1.39 Å and Hf at 2.17 Å.", "r²SCAN": 1327.0, "HSE06": 1362.0, "PBEsol": 1317.0, "RPBE": 1310.0}, {"member": "+1", "note": "In r²SCAN it lies 99% above the host's phonon bands. The light atom with the largest share is C (51%), which is nearest to C at 1.30 Å and Hf at 2.29 Å.", "r²SCAN": 1634.0, "HSE06": 1675.0, "PBEsol": 1606.0, "RPBE": 1605.0}, {"member": "+2", "note": "In r²SCAN it lies 133% above the host's phonon bands. The light atom with the largest share is C (50%), which is nearest to C at 1.25 Å and Hf at 2.35 Å.", "r²SCAN": 1915.0, "HSE06": 1965.0, "PBEsol": 1857.0, "RPBE": 1866.0}], "agreement": {"margin": 10.0, "all methods": {"on_each_member's_sign": {"agree": 5, "disagree": 0}, "on_each_pair's_order": {"agree": 10, "disagree": 0}}, "HSE06 against r²SCAN": {"on_each_member's_sign": {"agree": 5, "disagree": 0}, "on_each_pair's_order": {"agree": 10, "disagree": 0}, "mean_difference": 39.2, "mean_absolute_difference_as_percent_of_the_mean_size": 2.8, "mean_absolute_difference_in_changes_between_members_as_percent_of_their_mean_size": 1.5}, "PBEsol against r²SCAN": {"on_each_member's_sign": {"agree": 5, "disagree": 0}, "on_each_pair's_order": {"agree": 10, "disagree": 0}, "mean_difference": -10.8, "mean_absolute_difference_as_percent_of_the_mean_size": 2.0, "mean_absolute_difference_in_changes_between_members_as_percent_of_their_mean_size": 8.5}, "RPBE against r²SCAN": {"on_each_member's_sign": {"agree": 5, "disagree": 0}, "on_each_pair's_order": {"agree": 10, "disagree": 0}, "mean_difference": -17.2, "mean_absolute_difference_as_percent_of_the_mean_size": 1.5, "mean_absolute_difference_in_changes_between_members_as_percent_of_their_mean_size": 5.9}}}]}